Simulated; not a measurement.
{"material": "Fm-3m Co₂MnGe(110) on Pnma YScO₃(001)", "family": "metals on semiconductors and insulators", "design": {"substrate": "YScO3", "film": "Co2MnGe", "fit": 1}, "method": "One abrupt interface between two stoichiometric slabs in vacuum, at 0 K, with the film strained to the substrate. Indices are on the axes of each space group's standard setting. Each crystal was relaxed beforehand in r²SCAN+rVV10 in VASP. The learned potential PET-MAD ranked its faces and endings, and with D3 chose the arrangement, and but for magnetic metals and some other magnets set the film's thinning and inner displacements and each slab's far face, which DFT holds as they are. r²SCAN+rVV10 in our DFT code (PAW, 480 eV, dipole correction) relaxed up to 6 Å on each side of the interface, and the same atoms of each slab alone, for up to three pairs of endings. The values are those of the pair with the highest work of separation less the cost of its two cuts, which is the potential's less what the bare slabs gain in DFT. Band edges are those of the unstrained bulk crystals in HSE06, plus any spin–orbit shift from r²SCAN in VASP, lined up by the atoms' potentials in each slab's middle, and followed to the interface along any field there.", "check_against_measurements": {"summary": "The barriers were compared with published measurements on 249 pairs, whatever face was measured and with a pair's two barriers related by its measured gap, and were 0.45 eV off for electrons and 0.53 for holes (root mean square), with the largest misses on wide gaps. Their differences between two substrates under one metal beat predicting none, though for electrons only narrowly without the gaps of over 5 eV, but those between two metals on one substrate didn't: they were 0.44 eV off against 0.38, though 70% of those measured at 0.2 eV or more had the right sign. The works were compared with those of 62 pairs, mostly from liquid drops on ceramics or glass and then raised by 28% (the median by which the solid metals' calculated surface energies exceed their liquids' measured surface tensions), and were 0.76 J/m² too high on average, most of all on nitrides, SiC and diamond, and their differences were worse than predicting none (1.04 against 0.54 J/m²). The dipole is unchecked. Where two metals' barriers were calculated to differ by 0.65 eV or more, the measured difference was typically a third of that, so a ranking of metals is the calculation's, and may not hold in real contacts. The 25 electron barriers that were calculated at 0.6 eV or less, with 1.5 eV or more for holes, were 0.5 eV too low on average. About a fifth of the library was added after this comparison: most of its magnets, ordered alloys and semimetals, every crystal of over 24 atoms, and those with Pr, Nd or a noble gas. Eleven electron barriers with those metals, seven of them Cr's, were then 0.77 eV off, or 0.43 without Cr on BN, which was 2.2 eV too low. Three more were stopped unfinished.", "properties": {"electron barrier": {"bar": "missed, with an error in a change of substrate of 0.63 eV, against a bar of 0.40 and 1.31 for predicting no change", "least_change_taken_as_resolved": "0.65 eV"}, "hole barrier": {"bar": "missed, with an error in a change of substrate of 0.80 eV, against a bar of 0.40 and 1.71 for predicting no change", "least_change_taken_as_resolved": "0.8 eV"}}, "failed": {"a barrier's change between two metals on one substrate": "an error of 0.44 eV, against a bar of 0.40 and 0.38 for predicting no change", "work of separation": "an error in a change of 1.04 J/m², against a bar of 0.45 and 0.54 for predicting no change"}}, "known_limit": "Against measurements of liquid metals on crystals with a gap, this method's works of separation did worse than predicting no change. They are those of ideal, clean faces, and can be many times the measured ones, above all on diamond, SiC and nitrides.", "warnings": ["r²SCAN often makes a magnetic metal's moments too large, as it may Co₂MnGe's.", "Nothing tests how far the two crystals would react in time, or whether this interface could be grown. Other faces, endings or oxygen contents can give very different values."], "substrate": {"formula": "YScO3", "space_group": "Pnma", "lattice_lengths_A": [5.715, 7.888, 5.417], "face": "(001)", "cells_in_the_ending": 1, "outer_planes_before_relaxing": "O₂, O at 0.3 Å, Y₂Sc₂ at 1.0 Å, O at 1.7 Å", "on_the_relaxed_bare_face": "each element's outermost atom lies at a depth of 0.0 Å for O, 0.7 Å for Y and 0.8 Å for Sc", "hse06_gap_eV": 6.3, "r2scan_rvv10_gap_without_spin_orbit_coupling_eV": 5.03, "spin_orbit_coupling_included": true, "bare_ionisation_energy_eV": 6.72, "bare_electron_affinity_eV": 0.42}, "film": {"formula": "Co2MnGe", "space_group": "Fm-3m", "lattice_lengths_A": [5.669, 5.669, 5.669], "face": "(110)", "cells_in_the_ending": 1, "outer_planes_before_relaxing": "Co₂MnGe, Co₂MnGe at 2.0 Å", "on_the_relaxed_bare_face": "each element's outermost atom lies at a depth of 0.0 Å for Mn, 0.0 Å for Ge and 0.1 Å for Co", "note": "The lattice lengths are the unstrained crystal's, and the bare levels the strained film's.", "bare_work_function_eV": 4.7}, "fit": "2 cells of Co₂MnGe(110) on 1 of YScO₃(001), with [001] along [100], in 45.1 Å² and 118 atoms; the film is strained by +0.8% and −1.6% in the plane and +0.4% along its normal", "values": {"electron_barrier_eV": 3.02, "hole_barrier_eV": 3.29, "work_of_separation_J_per_m2": 1.8, "shortest_distance_across_A": 1.91, "interface_dipole_eV": 1.27}, "standard_errors": {}, "definitions": {"electron_barrier_eV": "The substrate's conduction edge less the Fermi level.", "hole_barrier_eV": "The Fermi level less the substrate's valence edge.", "work_of_separation_J_per_m2": "The energy to part the interface into two relaxed slabs, with the film still strained.", "shortest_distance_across_A": "The shortest distance between an atom of the substrate and one of the film.", "interface_dipole_eV": "How far joining raises the film's levels against the substrate's, from where a common vacuum level puts them."}, "search": ["the learned potential PET-MAD, with D3's dispersion, relaxed 32 placings, and has a work of separation of 2.18 J/m² for this one", "YScO₃ ends, before relaxing and in one cell of its face, in O₂, O at 0.3 Å, Y₂Sc₂ at 1.0 Å, O at 1.7 Å", "Co₂MnGe ends, before relaxing and in one cell of its face, in Co₂MnGe, Co₂MnGe at 2.0 Å", "the potential has no spin, and was given Ni in place of Co and Cr in place of Mn", "in the search, magnetic Co₂MnGe kept its bulk's structure throughout"], "other_endings": [], "bonding": "shortest distance across 1.91 Å (Mn–O, the film's atom first); contacts within 1.17 times their covalent radii and 0.7 Å of both atoms' shortest: Mn–O 4.4 per nm² at 1.91 Å, Co–O 2.2 per nm² at 2.04 Å, Co–Y 4.4 per nm² at 2.88–2.93 Å, Ge–Sc 4.4 per nm² at 3.07 Å", "magnetism": ["bulk Co₂MnGe is ferromagnetic, with 1.0 µB on Co and 3.2 µB on Mn and 5.0 µB for each formula unit, which came lowest from 10 collinear starts in VASP's r²SCAN before it was relaxed, by 159 meV for each magnetic atom; longer and non-collinear orders weren't tried, and the real crystal's may differ", "in our DFT code's spheres, which differ from VASP's, its magnetic atoms nearest the interface have 1.0 to 1.5 µB on Co and 2.9 µB on Mn, against 1.3 µB on Co and 3.6 µB on Mn at the bare face; inside the slab they have 1.0 µB on Co and 3.1 to 3.2 µB on Mn", "with spins started as in the bulk, the joined cell has 64.1 µB, and its parts 64.9"], "moments_of_the_structures_atoms_bohr_magnetons": [0.0, 0.0, 0.0, 0.0, -0.0, -0.0, -0.0, 0.0, 0.0, -0.0, 0.0, 0.0, -0.0, -0.0, 0.0, 0.0, -0.0, 0.0, 0.0, 0.0, 0.0, 0.0, 0.0, 0.0, 0.0, 0.0, -0.0, 0.0, 0.0, 0.0, -0.0, -0.0, -0.0, 0.0, 0.0, 0.0, -0.0, 0.0, 0.0, 0.0, 0.0, 0.0, 0.0, 0.0, 0.0, 0.0, 0.0, 0.0, 0.0, 0.0, -0.0, -0.0, -0.0, 0.0, 0.0, 0.0, 0.0, 0.0, 0.0, 0.0, -0.0, -0.0, 0.01, -0.01, 0.0, 0.0, 0.01, 0.03, 0.02, 0.02, 1.36, 1.37, 3.5, -0.07, 1.09, 1.08, 3.12, -0.04, 1.05, 1.04, 3.15, -0.04, 1.02, 1.09, 3.13, -0.04, 1.08, 0.98, 3.16, -0.04, 1.2, 1.47, 2.9, -0.05, 1.36, 1.37, 3.5, -0.07, 1.08, 1.08, 3.12, -0.04, 1.05, 1.04, 3.14, -0.04, 1.04, 1.06, 3.13, -0.04, 1.08, 0.98, 3.05, -0.03, 0.98, 1.27, 2.91, -0.05], "structure": {"cell_A": [[5.715, 0.0, 0.0], [0.0, 7.888, 0.0], [0.0, 0.0, 43.2]], "symbols": "O O O Y Sc Sc Y O O O O O O Y Sc Sc Y O O O O O O Y Sc Sc Y O O O O O O Y Sc Sc Y O O O O O O Y Sc Sc Y O O O O O O Y Sc Sc Y O O O O O O Y Sc Sc Y O O O Co Co Mn Ge Co Co Mn Ge Co Co Mn Ge Co Co Mn Ge Co Co Mn Ge Co Co Mn Ge Co Co Mn Ge Co Co Mn Ge Co Co Mn Ge Co Co Mn Ge Co Co Mn Ge Co Co Mn Ge", "substrate_atoms": 70, "positions_from_the_learned_potential_A": [[2.09, 3.76, 6.7], [2.09, 0.18, 6.7], [0.33, 5.92, 6.96], [3.08, 1.97, 7.44], [0.22, 7.85, 7.49], [0.22, 3.98, 7.48], [2.61, 5.92, 7.47], [5.35, 1.97, 7.73], [4.06, 4.49, 8.55], [4.07, 7.34, 8.55], [1.08, 4.36, 9.24], [1.09, 7.46, 9.24], [2.53, 1.97, 9.51], [5.36, 5.91, 10.02], [2.9, 7.87, 10.19], [2.9, 3.96, 10.19], [0.38, 1.97, 10.3], [3.2, 5.92, 10.89], [4.61, 3.38, 11.23], [4.61, 0.57, 11.23], [1.76, 3.41, 11.86], [1.76, 0.53, 11.86], [0.33, 5.92, 12.18], [3.22, 1.97, 12.78], [0.0, 0.0, 12.89], [0.0, 3.94, 12.89], [2.49, 5.92, 12.99], [5.39, 1.97, 13.59], [3.96, 4.48, 13.91], [3.96, 7.36, 13.91], [1.1, 4.48, 14.57], [1.1, 7.36, 14.57], [2.53, 1.97, 14.89], [5.35, 5.92, 15.49], [2.86, 0.0, 15.59], [2.86, 3.94, 15.59], [0.36, 1.97, 15.7], [3.18, 5.92, 16.3], [4.61, 3.41, 16.62], [4.61, 0.53, 16.62], [1.76, 3.41, 17.28], [1.76, 0.53, 17.28], [0.33, 5.92, 17.6], [3.22, 1.97, 18.2], [0.0, 0.0, 18.3], [0.0, 3.94, 18.3], [2.49, 5.92, 18.4], [5.39, 1.97, 19.0], [3.96, 4.48, 19.33], [3.96, 7.36, 19.33], [1.12, 4.49, 19.97], [1.12, 7.34, 19.97], [2.53, 1.97, 20.34], [5.36, 5.92, 20.91], [2.85, 0.01, 20.99], [2.85, 3.93, 20.99], [0.35, 1.97, 21.12], [3.18, 5.92, 21.68], [4.68, 3.55, 21.93], [4.68, 0.39, 21.93], [1.72, 3.45, 22.71], [1.72, 0.49, 22.71], [0.33, 5.92, 23.16], [3.08, 1.97, 23.8], [5.61, 0.03, 23.68], [5.61, 3.92, 23.68], [2.55, 5.92, 23.73], [5.3, 1.97, 24.14], [3.73, 4.16, 24.55], [3.73, 7.67, 24.54], [5.19, 7.88, 36.5], [2.33, 7.88, 36.5], [0.9, 1.96, 36.5], [3.76, 1.96, 36.5], [2.33, 1.96, 34.49], [5.19, 1.96, 34.49], [3.76, 7.88, 34.49], [0.9, 7.88, 34.49], [5.19, 7.88, 32.48], [2.33, 7.88, 32.48], [0.9, 1.96, 32.48], [3.76, 1.96, 32.48], [2.33, 1.96, 30.46], [5.19, 1.96, 30.46], [3.76, 7.88, 30.46], [0.9, 7.88, 30.46], [5.19, 7.88, 28.45], [2.33, 7.88, 28.45], [0.9, 1.96, 28.45], [3.76, 1.96, 28.45], [2.33, 1.96, 26.44], [5.19, 1.96, 26.44], [3.76, 7.88, 26.44], [0.9, 7.88, 26.44], [5.19, 3.94, 36.5], [2.33, 3.94, 36.5], [0.9, 5.91, 36.5], [3.76, 5.91, 36.5], [2.33, 5.91, 34.49], [5.19, 5.91, 34.49], [3.76, 3.94, 34.49], [0.9, 3.94, 34.49], [5.19, 3.94, 32.48], [2.33, 3.94, 32.48], [0.9, 5.91, 32.48], [3.76, 5.91, 32.48], [2.33, 5.91, 30.46], [5.19, 5.91, 30.46], [3.76, 3.94, 30.46], [0.9, 3.94, 30.46], [5.19, 3.94, 28.45], [2.33, 3.94, 28.45], [0.9, 5.91, 28.45], [3.76, 5.91, 28.45], [2.33, 5.91, 26.44], [5.19, 5.91, 26.44], [3.76, 3.94, 26.44], [0.9, 3.94, 26.44]], "relaxed_positions_A": [[2.09, 3.76, 6.7], [2.09, 0.18, 6.7], [0.33, 5.92, 6.96], [3.08, 1.97, 7.44], [0.22, 7.85, 7.49], [0.22, 3.98, 7.48], [2.61, 5.92, 7.47], [5.35, 1.97, 7.73], [4.06, 4.49, 8.55], [4.07, 7.34, 8.55], [1.08, 4.36, 9.24], [1.09, 7.46, 9.24], [2.53, 1.97, 9.51], [5.36, 5.91, 10.02], [2.9, 7.87, 10.19], [2.9, 3.96, 10.19], [0.38, 1.97, 10.3], [3.2, 5.92, 10.89], [4.61, 3.38, 11.23], [4.61, 0.57, 11.23], [1.76, 3.41, 11.86], [1.76, 0.53, 11.86], [0.33, 5.92, 12.18], [3.22, 1.97, 12.78], [0.0, 0.0, 12.89], [0.0, 3.94, 12.89], [2.49, 5.92, 12.99], [5.39, 1.97, 13.59], [3.96, 4.48, 13.91], [3.96, 7.36, 13.91], [1.1, 4.48, 14.57], [1.1, 7.36, 14.57], [2.53, 1.97, 14.89], [5.35, 5.92, 15.49], [2.86, 0.0, 15.59], [2.86, 3.94, 15.59], [0.36, 1.97, 15.7], [3.18, 5.92, 16.3], [4.61, 3.41, 16.62], [4.61, 0.53, 16.62], [1.76, 3.41, 17.28], [1.76, 0.53, 17.28], [0.33, 5.92, 17.6], [3.22, 1.97, 18.2], [0.0, 0.0, 18.3], [0.0, 3.94, 18.3], [2.49, 5.92, 18.4], [5.39, 1.97, 19.0], [3.96, 4.48, 19.33], [3.96, 7.36, 19.33], [1.12, 4.49, 19.97], [1.12, 7.34, 19.97], [2.54, 1.97, 20.32], [5.35, 5.92, 20.91], [2.85, 0.02, 21.0], [2.85, 3.93, 21.0], [0.36, 1.97, 21.12], [3.17, 5.92, 21.68], [4.68, 3.52, 21.93], [4.68, 0.42, 21.93], [1.69, 3.43, 22.7], [1.69, 0.52, 22.7], [0.32, 5.92, 23.15], [3.07, 1.97, 23.81], [5.61, 0.02, 23.67], [5.61, 3.92, 23.67], [2.53, 5.92, 23.73], [5.28, 1.97, 24.22], [3.72, 4.2, 24.45], [3.72, 7.63, 24.45], [5.2, 7.89, 36.54], [2.34, 7.89, 36.54], [0.91, 1.97, 36.54], [3.77, 1.97, 36.54], [2.34, 1.97, 34.52], [5.2, 1.97, 34.52], [3.77, 7.89, 34.52], [0.91, 7.89, 34.52], [5.2, 7.89, 32.51], [2.34, 7.89, 32.51], [0.91, 1.97, 32.51], [3.77, 1.97, 32.51], [2.34, 1.97, 30.5], [5.18, 1.97, 30.5], [3.77, 7.89, 30.51], [0.91, 7.89, 30.5], [5.17, 7.89, 28.48], [2.38, 7.9, 28.51], [0.87, 1.97, 28.52], [3.79, 1.97, 28.42], [2.25, 1.97, 26.56], [5.32, 1.97, 26.26], [3.75, 7.86, 26.35], [0.94, 7.86, 26.56], [5.2, 3.94, 36.54], [2.34, 3.94, 36.54], [0.91, 5.91, 36.54], [3.77, 5.91, 36.54], [2.34, 5.91, 34.52], [5.2, 5.91, 34.52], [3.77, 3.94, 34.52], [0.91, 3.94, 34.52], [5.2, 3.94, 32.51], [2.34, 3.94, 32.51], [0.91, 5.91, 32.51], [3.77, 5.91, 32.51], [2.35, 5.91, 30.52], [5.19, 5.91, 30.52], [3.77, 3.94, 30.51], [0.91, 3.94, 30.5], [5.17, 3.94, 28.48], [2.38, 3.93, 28.51], [0.89, 5.91, 28.57], [3.78, 5.91, 28.5], [2.27, 5.91, 26.66], [5.26, 5.91, 26.54], [3.75, 3.97, 26.35], [0.95, 3.96, 26.56]], "largest_force_eV_per_A": 0.044}, "run_times": ["structure search with the learned potential PET-MAD and D3 (118 atoms): 284 s on 16 vCPUs (AMD EPYC).", "r²SCAN+rVV10 potentials and edges of a bulk crystal in our DFT code (20 atoms): 13 s on 16 vCPUs (AMD EPYC).", "HSE06 band edges of a bulk crystal in our DFT code (20 atoms): 14 s on 60 vCPUs (AMD EPYC).", "r²SCAN+rVV10 relaxation of a slab in our DFT code, 3 runs (48 to 118 atoms): 113 to 1,111 s each on 16 vCPUs (Intel Xeon).", "r²SCAN+rVV10 single point of a slab in our DFT code (118 atoms): 245 s on 60 vCPUs (Intel Xeon).", "r²SCAN+rVV10 single point of a slab in our DFT code, 2 runs (48 to 70 atoms): 58 to 317 s each on 16 vCPUs (Intel Xeon)."]}